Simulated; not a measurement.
{"property": "segregation of a dopant, solute or vacancy to a planar fault", "host": "CdS", "host_structure": "wurtzite", "fault": "I2 stacking fault on (0 0 0 1)", "guest": "Fe on a site of Cd, at a charge of +1", "series": ["Guests on sites of Cd at the I2 stacking fault on (0 0 0 1) in wurtzite CdS"], "definition": "A segregation energy is that of the cell with the guest at a site, less that with it at the reference, 13.1 Å from the fault's middle. A negative one means that the fault binds the guest. The cell has a uniform background of opposite charge, and no free carriers. The record is for this charge alone, which needn't be the stable one. The fault is polar: in r²SCAN an electron's potential energy steps by −0.079 eV across it, as the height rises towards the cation face. So a positive guest lies 0.079 eV higher anywhere above the fault, until free carriers screen the step. Its energies are shifted to count from the crystal on the other side, with the repeated cell's own field taken out. Every method takes r²SCAN's step, so they agree more than they otherwise would.", "method": "r²SCAN, with plane waves and PAW, in a fixed periodic cell of 192 sites, in which the faults lie 27 Å apart and the guest 14.4 Å from its images. The learned potential PET-MAD, which knows no charge, relaxed 20 starts, with the guest or its neighbours pushed off each site. r²SCAN relaxed every atom, from each ideal site, shaken and without symmetry. The plane waves faded out smoothly about a cutoff of 510 eV, with Gaussian smearing of 0.01 eV, and energies are taken to zero width. The k-mesh was 2×2×1, shifted off Γ. The DFT code's search for lower electronic states ran on each final structure, and included magnetic ones. HSE06 and PBEsol repeated the main sites as single points on r²SCAN's structures, at 390 and 390 eV. The structures were scaled by 0.991 for PBEsol, which brings the pure host to that functional's own volume. There is no spin–orbit coupling, and no vibration or temperature. Neighbours are listed out to 3.10 Å, or to 1.22 times the nearest one's distance if that is more.", "known_errors": "No segregation energy has been checked against a measurement. Wider or longer cells moved ten guests' energies by 0.003 eV (3%) on average, and at most by 0.019. A search with about three times the starts, and harder shakes, changed one of 32 cases drawn at random by over 0.01 eV: an interstitial H, by 0.08. None of those guests had a lone pair.", "segregation_energy_on_the_site_nearest_the_fault's_middle_eV": {"r2SCAN": 0.04, "HSE06": 0.043, "PBEsol": 0.04}, "agreement": "The methods agree on the sign. They span 0.003, or 7% of their mean size.", "lowest_site_near_the_fault": {"height_ang": -2.97, "segregation_energy_eV": {"r2SCAN": 0.01, "HSE06": 0.009, "PBEsol": 0.013}}, "sites": [{"height_ang": 0.42, "segregation_energy_eV": {"r2SCAN": 0.04, "HSE06": 0.043, "PBEsol": 0.04}, "r2SCAN": {"without_the_guest": {"stacking": "cubic", "neighbours_ang": "3 S at 2.545, 1 S at 2.550", "bader_charge_e": 0.94}, "neighbours_ang": "4 S at 2.311", "move_off_the_site_ang": 0.01, "bader_charge_e": 1.29, "moment_muB": 3.81, "gap_on_a_mesh_that_misses_the_band_edges_eV": 0.98}}, {"height_ang": -2.97, "segregation_energy_eV": {"r2SCAN": 0.01, "HSE06": 0.009, "PBEsol": 0.013}, "r2SCAN": {"without_the_guest": {"stacking": "cubic", "neighbours_ang": "3 S at 2.544, 1 S at 2.550", "bader_charge_e": 0.94}, "neighbours_ang": "4 S at 2.311", "move_off_the_site_ang": 0.0, "bader_charge_e": 1.3, "moment_muB": 3.82, "gap_on_a_mesh_that_misses_the_band_edges_eV": 1.0}}, {"height_ang": 3.8, "segregation_energy_eV": {"r2SCAN": 0.068}, "r2SCAN": {"without_the_guest": {"stacking": "hexagonal", "neighbours_ang": "4 S at 2.547", "bader_charge_e": 0.94}, "neighbours_ang": "1 S at 2.306, 3 S at 2.314", "move_off_the_site_ang": 0.01, "bader_charge_e": 1.3, "moment_muB": 3.82, "gap_on_a_mesh_that_misses_the_band_edges_eV": 0.95}}, {"height_ang": 10.57, "segregation_energy_eV": {"r2SCAN": 0.079}, "r2SCAN": {"without_the_guest": {"stacking": "hexagonal", "neighbours_ang": "4 S at 2.546", "bader_charge_e": 0.95}, "neighbours_ang": "1 S at 2.305, 3 S at 2.314", "move_off_the_site_ang": 0.01, "bader_charge_e": 1.3, "moment_muB": 3.82, "gap_on_a_mesh_that_misses_the_band_edges_eV": 0.96}}, {"height_ang": -13.12, "role": "the reference", "stands_at_eV": 0.0, "r2SCAN": {"without_the_guest": {"stacking": "hexagonal", "neighbours_ang": "4 S at 2.546", "bader_charge_e": 0.95}, "neighbours_ang": "1 S at 2.306, 3 S at 2.314", "move_off_the_site_ang": 0.01, "bader_charge_e": 1.3, "moment_muB": 3.82, "gap_on_a_mesh_that_misses_the_band_edges_eV": 0.99}}], "clean_fault_r2SCAN": {"energy_mJ_per_m2": 12.5, "expansion_along_the_normal_ang": 0.011, "volume_for_each_site_ang3": 25.41}, "perfect_crystal_r2SCAN": {"space_group": "P6_3mc (186)", "unstrained_cell_to_which_the_indices_refer": {"a_ang": 4.164, "b_ang": 4.164, "c_ang": 6.765, "alpha": 90.0, "beta": 90.0, "gamma": 120.0}, "bulk_modulus_at_fixed_shape_and_sites_GPa": 60, "unstrained_gap_eV": 1.64}, "structures_r2SCAN": {"about": "The atoms are those nearest the guest, in Å from it, with z along the fault's normal.", "cell_ang": [[12.492, -7.212, 0.0], [0.0, 14.424, 0.0], [-2.082, -1.202, 27.071]], "at_a_height_of_0.42_ang": ["Fe 0.000 0.000 0.000", "S 0.000 -0.001 2.308", "S -1.890 -1.091 -0.762", "S 0.000 2.183 -0.762", "S 1.890 -1.091 -0.762", "Cd -2.085 1.203 3.348", "Cd 2.084 1.203 3.348", "Cd 0.000 -2.407 3.348", "Cd -2.047 -1.182 -3.384", "Cd 0.001 2.366 -3.384", "Cd 2.050 -1.182 -3.384", "Cd 2.088 3.575 0.002", "Cd 4.140 0.021 0.002", "Cd -2.052 -3.596 0.003", "Cd 2.052 -3.595 0.002", "Cd -4.139 0.021 0.002", "Cd -2.087 3.575 0.002"], "at_the_reference": ["Fe 0.000 0.000 0.000", "S 0.000 0.000 2.306", "S 1.891 1.092 -0.765", "S 0.000 -2.184 -0.765", "S -1.891 1.092 -0.765", "Cd 2.083 1.202 3.349", "Cd 0.000 -2.406 3.349", "Cd -2.083 1.203 3.350", "Cd 2.055 1.187 -3.383", "Cd 0.000 -2.373 -3.382", "Cd -2.056 1.187 -3.384", "Cd -4.139 -0.023 -0.003", "Cd -2.050 3.596 -0.003", "Cd 4.140 -0.023 -0.003", "Cd 2.050 3.598 -0.002", "Cd -2.090 -3.574 -0.002", "Cd 2.091 -3.574 -0.002", "S 0.000 0.000 -4.248"]}, "run_times": ["r²SCAN relaxation of the perfect crystal, in the DFT code (4 atoms): 13 s on 8 vCPUs (AMD EPYC).", "r²SCAN relaxation of a fault, with single points of it and of the perfect crystal, in the DFT code, 2 runs (16 to 28 atoms): 48 to 84 s each on 16 vCPUs (AMD EPYC).", "a search of a guest's sites and forms on the learned potential PET-MAD (192 atoms): 89 s on 16 vCPUs (AMD EPYC).", "r²SCAN runs of the wide cell without a guest, in the DFT code, 2 runs (192 atoms): 57 to 212 s each on 16 vCPUs (AMD EPYC, Intel Xeon).", "r²SCAN relaxation and single point of a guest at one site, in the DFT code, 5 runs (192 atoms): 1,395 to 3,045 s each on 16 vCPUs (AMD EPYC).", "HSE06 single points on r²SCAN's structures, in the DFT code (192 atoms): 199 s on one H100.", "PBEsol search for the perfect crystal's volume, in the DFT code (4 atoms): 5 s on 8 vCPUs (AMD EPYC).", "PBEsol single points on r²SCAN's structures, in the DFT code, 3 runs (192 atoms): 443 to 607 s each on 16 vCPUs (AMD EPYC 9755, Intel Xeon 6975P-C)."]}